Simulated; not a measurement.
{"reaction": "HCl + Si(OSiH3)3 → H + SiCl(OSiH3)3", "site": "Si(OSiH3)3 stands for an E′ centre, which is a threefold Si with an unpaired electron. The surface is silica.", "what": "Abstraction. It breaks H–Cl, and makes Si–Cl.", "about": "In area-selective deposition, unwanted growth often starts at a few sites or flaws of the surface that should stay bare. This is one first reaction at such a site, of a precursor, a fragment of one, an inhibitor, a co-reactant or a by-product. The second reactant is a small molecule that stands for one site of a surface, and its other groups only cap the bonds that would go on into the solid. It's free in the gas, so it lacks the solid's stiffness, crowding and neighbouring sites, and a cap that bends round and binds can set a value or a trend. Each molecule is taken as a monomer, though some dimerise, as many of Al's do. The entropies and rates are those of two free molecules, so they don't give a chance of sticking to a surface. The reaction was listed by rule, so the same pair may react faster in another way, and its molecules may never have been made. A complex may be held by a cap, and needn't be the lowest. Formulas show which atoms were joined at the start, and no multiple bonds.", "method": {"program": "PySCF 2.15.1, in Gaussian basis sets with density fitting. Elements beyond Kr have scalar-relativistic core potentials, and lighter ones no relativity.", "search": "The learned potential OrbMol-v2 searched each molecule's shapes, conformers and spins. It sought the path from random guesses with the bonds half made, and by drawing the free molecules together, and followed each saddle down on both sides. Isomers of one complex are taken to interconvert freely.", "structures": "The lowest few forms of each molecule and the lowest path's saddles were relaxed in ωB97X-D3(BJ), in def2-TZVP with def2-SVP on C and H. So were that path's intermediates, and the reactants' complex and the deepest one where the potential binds them by over 34 kJ/mol, in one whole spin. That functional also gave the harmonic vibrations (by finite differences), the dipoles, the Mayer bond orders and the Hirshfeld charges, whose free atoms are spherical, spin-restricted Hartree–Fock ones.", "energies": "Single points on those structures in def2-TZVPD, with no counterpoise correction. ωB97M-V is the main method, and each molecule has the spin that is lowest in it. Open shells are unrestricted, and so is a singlet saddle, pair's complex or molecule with a partly filled d shell, where ωB97X-D3(BJ) finds that lower. Those states were tested for stability only in that functional, from which the others start. The d⁰ molecules of Cr, Ru and Os were tested too, unless a doubt says otherwise, but are taken as open shells only where all four functionals prefer that by 8 kJ/mol or more, since exact exchange favours it. Other singlet molecules are restricted and untested. r²SCAN has no exact exchange, and usually puts barriers too low. Spin–orbit coupling is left out, but for the levels of free O, OH and halogen atoms, which are from separate first-order PBE0 runs in our DFT code.", "CCSD(T)": "On restricted Hartree–Fock orbitals with a frozen core, in def2-TZVPP, plus MP2's change on going to def2-QZVPP. It isn't extrapolated to a complete basis. Transition metals' outer s and p shells, and the d shells of Ga to Br and In to I, are correlated in these valence bases with no counterpoise correction, which overbinds their saddles and complexes (by up to 26 kJ/mol, or 39%, in a few tests in MP2).", "thermal_terms": "Ideal gases at 1 bar, of rigid rotors with unscaled harmonic vibrations, each in one conformer. The entropy of modes under about 100 cm⁻¹ is damped by Grimme's formula. All the methods share these terms.", "rates": "Transition-state theory from the free reactants over each saddle, with Eckart's tunnelling. That is in series with their meeting, as hard spheres 5 Å across, and with the products' parting, by detailed balance with such a meeting (or for a single product, with its falling apart at kT/h). They're forward rates, in the limit of high pressure, with any complex in a steady state. An error of 10 kJ/mol changes one eightfold at 300 °C. The shared entropies' error can be tenfold too, and isn't in the spread."}, "known_errors": ["Against measurements on small molecules, ωB97M-V missed three of our five marks. Its reaction enthalpies are off by 7 kJ/mol on average (8%) in 27 cases with no transition metal, which passed, and by 20 (24%) in 14 with one, which missed. Its 16 rates of abstraction are off threefold on average, which passed. Its 12 other rates are off twentyfold, and their changes between like cases by 106%, which missed. The worst are its only two of transition metals: Ti(NMe2)4 with NH3 is ten million times too slow, for no known reason, and Fe(CO)4 with H2, which changes spin, 20,000 times too fast. Its 20 activation energies are off by 7 kJ/mol (42%), which missed. In that order CCSD(T), which lacks that Ti case, is off by 6%, 16%, elevenfold, eightfold and 21%. Four more cases have no calculated rate. Nearly all the rates are of silanes and germanes, and none is of Mo, W, Ru, Rh or Ir, nor of an exchange between centres, a silylation, an addition to an oxo or a transfer of O.", "In 47 random cases with a rate, most of them small, a separate search from other random starts gave one over ten times higher in 1 (2%), by 300,000 times, and over ten times lower in 2.", "DFT refines only the potential's lowest saddle for a stage, unless that fails. ", "No site's model was checked against a measurement on a surface. So a small difference between two sites may be chance."], "molecules": {"HCl": {"spin": "singlet", "reacting_bonds": ["H–Cl 1.28 Å, order 0.99"], "dipole_D": 1.26, "symmetry_number": 1}, "Si(OSiH3)3": {"spin": "doublet", "dipole_D": 0.33, "symmetry_number": 3}, "H": {"spin": "doublet", "dipole_D": 0.0, "symmetry_number": 1}, "SiCl(OSiH3)3": {"spin": "singlet", "reacting_bonds": ["Si–Cl 2.06 Å, order 1.12"], "charges_e": ["Si +0.57"], "dipole_D": 0.12, "symmetry_number": 3}}, "reaction_enthalpy_at_298_K_kJ_mol": {"ωB97M-V": -77.9, "PW6B95-D3(BJ)": -66.5, "PBE0-D3(BJ)": -67.6, "r²SCAN-D4": -60.5, "CCSD(T)": -68.6, "range": "17.4 kJ/mol, 26% of their mean size", "signs": "agree"}, "of_which_zero_point_kJ_mol": -10.0, "reaction_entropy_at_298_K_J_mol_K": -54.4, "ωB97M-V_reaction_free_energy_at_1_bar_kJ_mol": {"100 °C": -57.7, "200 °C": -52.6, "300 °C": -47.9, "400 °C": -43.3}, "paths": [{"whole_spin": "doublet", "tries": 224, "path": "The lowest found. A lower one may exist.", "stages": [{"saddle_between": "the reactants' complex and the products' complex, by descents in DFT", "imaginary_mode_cm-1": "404i", "enthalpy_over_the_free_reactants_at_298_K_kJ_mol": {"ωB97M-V": 34.1, "PW6B95-D3(BJ)": 28.2, "PBE0-D3(BJ)": 21.5, "r²SCAN-D4": 16.0, "range": "18.1 kJ/mol, 73% of their mean size", "signs": "agree"}, "of_which_zero_point_kJ_mol": -3.4, "entropy_at_298_K_J_mol_K": -142.3, "parting": ["H–Cl 1.44 Å, order 0.62"], "forming": ["Si–Cl 2.44 Å, order 0.58"], "other_bonds_between_the_two": ["H–Si 3.87 Å, order 0.13"], "charge_on_the_first_reactants_atoms_e": -0.04, "spin_on_them": 0.49, "structure_Å": "Cl 0.00 0.00 0.00; H -1.03 -0.99 0.09; Si 0.74 1.76 -3.23; H 1.23 2.63 -4.32; H -0.73 1.88 -3.10; H 1.10 0.34 -3.50; O 1.46 2.26 -1.83; Si 1.84 1.55 -0.42; O 2.10 2.69 0.70; Si 1.47 4.18 1.02; H 1.66 4.46 2.46; H 2.18 5.20 0.21; H 0.02 4.20 0.68; O 3.15 0.60 -0.55; Si 3.48 -1.01 -0.60; H 3.12 -1.64 0.70; H 2.71 -1.66 -1.69; H 4.93 -1.16 -0.85"}]}], "rates": {"°C": [100, 200, 300, 400], "log10_rate_constant_cm3_per_molecule_and_s": {"ωB97M-V": [-18.6, -17.4, -16.6, -16.0], "PW6B95-D3(BJ)": [-17.7, -16.7, -16.0, -15.5], "PBE0-D3(BJ)": [-16.8, -16.0, -15.4, -15.0], "r²SCAN-D4": [-16.0, -15.4, -14.9, -14.6], "range": [2.6, 2.0, 1.7, 1.4]}, "ωB97M-V_log10_chance_per_collision": [-9.2, -8.0, -7.3, -6.7], "ωB97M-V_limited_at_300_°C_by": "a saddle", "ωB97M-V_tunnelling_factor_at_the_highest_saddle": [1.1, 1.1, 1.0, 1.0]}, "run_times": ["search over shapes, conformers and spins, with the learned potential OrbMol-v2, 3 runs (2 to 17 atoms): 10 to 60 s each on 4 vCPUs (AMD EPYC, Intel Xeon).", "ωB97X-D3(BJ) relaxations and vibrations, and single points in four functionals, in PySCF, 2 runs (1 to 2 atoms): 3 to 8 s each on 4 vCPUs (AMD EPYC).", "ωB97X-D3(BJ) relaxations and vibrations, and single points in four functionals, in PySCF (16 atoms): 1,794 s on 8 vCPUs (AMD EPYC).", "ωB97X-D3(BJ) relaxations and vibrations, and single points in four functionals, in PySCF (17 atoms): 846 s on 16 vCPUs (AMD EPYC).", "search for a reaction's path, with the learned potential OrbMol-v2, 2 runs (18 atoms): 326 to 431 s each on 16 vCPUs (AMD EPYC).", "ωB97X-D3(BJ) saddle search and vibrations, and single points in four functionals, in PySCF (18 atoms): 3,374 s on 16 vCPUs (AMD EPYC).", "CCSD(T) in a triple-zeta basis, and MP2 in that and a quadruple-zeta one, in PySCF, 2 runs (1 to 2 atoms): 2 to 4 s each on 4 vCPUs (AMD EPYC).", "CCSD(T) in a triple-zeta basis, and MP2 in that and a quadruple-zeta one, in PySCF, 2 runs (16 to 17 atoms): 2,468 to 6,995 s each on 32 vCPUs (AMD EPYC)."]}